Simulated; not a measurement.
{"material": "Ia-3 In₂O₃(110) on Pnma BaI₂(101)", "family": "junctions of semiconductors and insulators", "design": {"substrate": "BaI2", "film": "In2O3", "fit": 1}, "method": "One abrupt interface between two stoichiometric slabs in vacuum, at 0 K, with the film strained to the substrate. Indices are on the axes of each space group's standard setting. Each crystal was relaxed beforehand in r²SCAN+rVV10 in VASP. The learned potential PET-MAD ranked its faces and endings, and with D3 chose the arrangement, and but for magnetic metals and some other magnets set the film's thinning and inner displacements and each slab's far face, which DFT holds as they are. r²SCAN+rVV10 in our DFT code (PAW, 480 eV, dipole correction) relaxed up to 6 Å on each side of the interface, and the same atoms of each slab alone, for up to three pairs of endings. The values are those of the pair with the highest work of separation less the cost of its two cuts, which is the potential's less what the bare slabs gain in DFT. Band edges are those of the unstrained bulk crystals in HSE06, plus any spin–orbit shift from r²SCAN in VASP, lined up by the atoms' potentials in each slab's middle, and followed to the interface along any field there.", "check_against_measurements": {"summary": "The valence offsets were compared with published measurements on 103 pairs, whatever face was measured, and the conduction offsets on 40, many of them derived from measured gaps. They were 0.91 and 0.93 eV off (root mean square). Half of the valence offsets were within 0.38 eV, but 19 missed by over 1 eV, and the worst by 3.9 eV. Sorted afterwards, those with a face that is said to be made neutral by a partly filled plane, or with a warning of a field, did no better than predicting no change, and those with a gap of over 6 eV were about 1.2 eV off. The work and the dipole are unchecked. About a fifth of the library was added after this comparison: most of its magnets, ordered alloys and semimetals, every crystal of over 24 atoms, and those with Pr, Nd or a noble gas.", "properties": {"valence offset": {"bar": "missed, with a mean error in a change of 0.92 eV, against a bar of 0.35 and 1.76 for predicting no change", "least_change_taken_as_resolved": "0.95 eV"}, "conduction offset": {"bar": "missed, with a mean error in a change of 0.70 eV, against a bar of 0.35 and 1.42 for predicting no change", "least_change_taken_as_resolved": "0.95 eV"}}}, "warnings": ["Only those faces of In₂O₃ that have small cells were tried, so it may have one of lower energy.", "Nothing tests how far the two crystals would react in time, or whether this interface could be grown. Other faces, endings or oxygen contents can give very different values."], "caution": "Some of these results are doubtful; see the notes after them.", "substrate": {"formula": "BaI2", "space_group": "Pnma", "lattice_lengths_A": [8.895, 5.285, 10.696], "face": "(101)", "cells_in_the_ending": 1, "outer_planes_before_relaxing": "I, Ba at 0.4 Å, I at 1.0 Å, I at 1.6 Å", "on_the_relaxed_bare_face": "each element's outermost atom lies at a depth of 0.0 Å for I and 0.9 Å for Ba", "hse06_gap_eV": 3.9, "r2scan_rvv10_gap_without_spin_orbit_coupling_eV": 3.68, "spin_orbit_coupling_included": true, "bare_ionisation_energy_eV": 6.27, "bare_electron_affinity_eV": 2.37}, "film": {"formula": "In2O3", "space_group": "Ia-3", "lattice_lengths_A": [10.15, 10.15, 10.15], "face": "(110)", "cells_in_the_ending": 1, "outer_planes_before_relaxing": "In₃O₃, InO₃ at 0.4 Å, InO₃ at 1.8 Å, In₃O₂ at 2.1 Å", "on_the_relaxed_bare_face": "each element's outermost atom lies at a depth of 0.0 Å for O and 0.3 Å for In", "note": "The lattice lengths are the unstrained crystal's, and the bare levels the strained film's.", "hse06_gap_eV": 2.6, "r2scan_rvv10_gap_without_spin_orbit_coupling_eV": 1.61, "spin_orbit_coupling_included": true, "bare_ionisation_energy_eV": 7.27, "bare_electron_affinity_eV": 4.67}, "fit": "2 cells of In₂O₃(110) on 2 of BaI₂(101), with [001] along [010], in 147.0 Å² and 312 atoms; the film is strained by +4.1% and −3.1% in the plane and −0.4% along its normal", "values": {"valence_offset_eV": -1.3, "conduction_offset_eV": -2.59, "work_of_separation_J_per_m2": 0.76, "shortest_distance_across_A": 2.59, "interface_dipole_eV": -0.29, "alignment": "staggered (type II), with the lower conduction edge in In₂O₃ and the higher valence edge in BaI₂"}, "standard_errors": {}, "definitions": {"valence_offset_eV": "The film's valence edge less the substrate's.", "conduction_offset_eV": "The film's conduction edge less the substrate's.", "work_of_separation_J_per_m2": "The energy to part the interface into two relaxed slabs, with the film still strained.", "shortest_distance_across_A": "The shortest distance between an atom of the substrate and one of the film.", "interface_dipole_eV": "How far joining raises the film's levels against the substrate's, from where a common vacuum level puts them."}, "search": ["the learned potential PET-MAD, with D3's dispersion, relaxed 96 placings of 6 pairs of endings, and has a work of separation of 0.75 J/m² for this one", "BaI₂ ends, before relaxing and in one cell of its face, in I, Ba at 0.4 Å, I at 1.0 Å, I at 1.6 Å", "In₂O₃ ends, before relaxing and in one cell of its face, in In₃O₃, InO₃ at 0.4 Å, InO₃ at 1.8 Å, In₃O₂ at 2.1 Å"], "other_endings": ["in the same DFT with In₂O₃ ending in InO₃, In₃O₂ at 0.4 Å, O at 0.6 Å, In₃O₃ at 2.0 Å, which ranks 0.03 J/m² behind: valence offset −0.81 eV, conduction offset −2.10 eV, dipole +0.22 eV and work of separation 0.73 J/m², with a bare ionisation energy of 7.30 eV for In₂O₃ and O–Ba nearest across (its joined cell's furthest atom, of I, moved 2.47 Å; less sure, for a rearranged joined cell)", "in the same DFT with BaI₂ ending in I, Ba at 1.4 Å, I at 2.0 Å, I at 2.6 Å, which ranks 0.03 J/m² behind: valence offset −1.22 eV, conduction offset −2.52 eV, dipole −0.64 eV and work of separation 0.69 J/m², with a bare ionisation energy of 6.69 eV for BaI₂ and O–Ba nearest across (its joined cell's furthest atom, of I, moved 4.34 Å; less sure, for a rearranged joined cell)"], "bonding": "shortest distance across 2.59 Å (O–Ba, the film's atom first); contacts within 1.17 times their covalent radii and 0.7 Å of both atoms' shortest: O–Ba 4.8 per nm² at 2.59–3.14 Å, In–I 4.1 per nm² at 2.86–3.26 Å", "structure": {"cell_A": [[10.57, 0.0, 0.0], [0.0, 13.912, 0.0], [0.0, 0.0, 56.0]], "symbols": "I Ba I I I Ba Ba I I I Ba I I Ba I I I Ba Ba I I I Ba I I Ba I I I Ba Ba I I I Ba I I Ba I I I Ba Ba I I I Ba I I Ba I I I Ba Ba I I I Ba I I Ba I I I Ba Ba I I I Ba I O O In O In In O In O O In O O O In In O O O In O O In O In In O In O O In O O O In In O O O In O O In O In In O In O O In O O O In In O O O In O O In O In In O In O O In O O O In In O O O In O O In O In In O In O O In O O O In In O O O In O O In O In In O In O O In O O O In In O O O In O O In O In In O In O O In O O O In In O O O In O O In O In In O In O O In O O O In In O O O In O O In O In In O In O O In O O O In In O O O In O O In O In In O In O O In O O O In In O O O In O O In O In In O In O O In O O O In In O O O In O O In O In In O In O O In O O O In In O O O In", "substrate_atoms": 72, "positions_from_the_learned_potential_A": [[1.32, 13.37, 7.21], [3.97, 5.21, 8.19], [1.32, 7.22, 7.57], [3.96, 10.06, 9.0], [1.33, 3.17, 9.1], [3.96, 13.47, 9.3], [1.32, 9.07, 11.0], [3.96, 6.17, 11.33], [1.32, 12.62, 11.68], [3.97, 1.88, 12.04], [1.32, 3.99, 12.74], [3.96, 9.92, 13.14], [1.32, 7.14, 14.14], [3.96, 13.07, 14.55], [1.32, 1.34, 15.1], [3.96, 4.46, 15.73], [1.32, 11.11, 16.1], [3.96, 8.08, 16.18], [1.32, 3.29, 17.94], [3.96, 0.27, 18.03], [1.32, 6.92, 18.39], [3.96, 10.04, 19.02], [1.32, 12.22, 19.58], [3.96, 4.23, 19.98], [1.32, 1.45, 20.98], [3.96, 7.38, 21.38], [1.3, 9.41, 21.96], [4.0, 12.73, 22.2], [1.31, 5.42, 23.13], [4.08, 2.43, 23.12], [1.62, 11.75, 24.33], [3.13, 8.7, 25.71], [1.29, 1.63, 25.09], [4.5, 3.97, 26.4], [1.13, 4.79, 26.74], [3.88, 13.19, 26.52], [6.6, 13.37, 7.21], [9.25, 5.21, 8.19], [6.61, 7.22, 7.57], [9.25, 10.06, 9.0], [6.61, 3.17, 9.1], [9.24, 13.47, 9.3], [6.6, 9.07, 11.0], [9.25, 6.17, 11.33], [6.6, 12.62, 11.68], [9.25, 1.88, 12.04], [6.61, 3.99, 12.74], [9.25, 9.92, 13.14], [6.61, 7.14, 14.14], [9.25, 13.07, 14.55], [6.61, 1.34, 15.1], [9.25, 4.46, 15.73], [6.61, 11.11, 16.1], [9.25, 8.08, 16.18], [6.61, 3.29, 17.94], [9.25, 0.27, 18.03], [6.61, 6.92, 18.39], [9.25, 10.04, 19.02], [6.61, 12.22, 19.58], [9.25, 4.23, 19.98], [6.61, 1.45, 20.98], [9.25, 7.38, 21.38], [6.62, 9.49, 22.37], [9.47, 12.64, 22.32], [6.38, 5.45, 22.93], [9.25, 2.32, 22.99], [6.84, 11.7, 26.52], [9.15, 8.47, 26.16], [6.86, 0.98, 24.97], [8.46, 4.53, 25.9], [5.98, 6.94, 26.65], [10.1, 12.39, 26.69], [10.02, 1.59, 48.79], [10.02, 4.88, 48.73], [6.14, 13.35, 48.47], [0.08, 12.03, 48.63], [6.1, 3.22, 48.38], [6.06, 10.16, 48.34], [6.95, 1.34, 48.6], [0.77, 0.03, 48.18], [7.47, 8.57, 48.23], [7.49, 11.8, 48.24], [8.7, 1.67, 47.08], [9.88, 9.9, 46.92], [5.0, 13.77, 46.78], [7.51, 3.49, 46.82], [9.08, 4.96, 46.71], [9.04, 11.88, 46.81], [2.18, 13.3, 46.56], [10.26, 3.13, 46.46], [9.85, 13.85, 46.55], [8.64, 8.22, 46.48], [7.46, 11.98, 45.29], [7.52, 1.27, 45.26], [6.07, 2.95, 45.16], [1.8, 1.63, 44.99], [6.05, 13.65, 44.88], [0.76, 13.61, 44.92], [10.29, 11.7, 44.88], [6.05, 10.41, 44.66], [9.89, 5.14, 44.63], [4.64, 1.42, 44.59], [8.71, 12.12, 43.4], [2.22, 13.36, 43.34], [7.1, 3.26, 43.33], [9.95, 0.04, 43.25], [8.35, 1.46, 43.15], [8.37, 8.41, 43.15], [9.95, 2.87, 43.04], [7.09, 13.56, 42.98], [7.5, 10.42, 42.96], [8.71, 4.71, 42.9], [9.94, 8.5, 41.7], [9.88, 11.7, 41.64], [0.76, 13.39, 41.61], [5.01, 12.06, 41.43], [6.06, 10.15, 41.36], [6.06, 3.19, 41.36], [1.83, 1.28, 41.29], [6.07, 13.87, 41.11], [7.53, 1.64, 41.09], [7.46, 4.85, 41.03], [8.7, 8.64, 39.82], [9.9, 2.92, 39.77], [10.31, 13.7, 39.75], [7.46, 10.47, 39.68], [9.06, 11.89, 39.58], [9.04, 4.93, 39.57], [7.45, 13.31, 39.47], [10.31, 10.08, 39.4], [4.62, 13.89, 39.39], [8.7, 1.23, 39.33], [2.18, 11.98, 38.12], [7.53, 8.23, 38.07], [0.79, 2.96, 38.04], [7.11, 1.63, 37.86], [0.78, 13.63, 37.79], [6.06, 13.63, 37.79], [5.01, 11.71, 37.72], [0.76, 10.39, 37.54], [9.88, 12.07, 37.51], [9.94, 1.37, 37.46], [8.71, 5.16, 36.25], [7.5, 13.36, 36.19], [7.1, 10.22, 36.17], [4.67, 0.04, 36.1], [8.35, 8.41, 36.0], [8.37, 1.46, 36.0], [9.95, 9.83, 35.89], [1.81, 13.56, 35.83], [7.5, 3.46, 35.81], [8.71, 11.66, 35.75], [9.94, 1.54, 34.55], [9.88, 4.75, 34.49], [6.05, 13.39, 34.46], [10.3, 12.06, 34.28], [6.06, 3.19, 34.21], [6.06, 10.15, 34.21], [7.11, 1.28, 34.14], [0.79, 13.87, 33.96], [7.53, 8.6, 33.93], [7.46, 11.8, 33.88], [8.69, 1.67, 32.7], [9.92, 9.86, 32.6], [5.02, 13.72, 32.59], [7.45, 3.54, 32.55], [9.05, 4.94, 32.47], [9.04, 11.88, 32.47], [2.18, 13.3, 32.34], [10.27, 3.14, 32.24], [9.89, 13.88, 32.3], [8.7, 8.18, 32.2], [7.42, 11.96, 31.02], [7.44, 1.26, 31.01], [6.06, 2.95, 30.91], [1.8, 1.68, 30.82], [6.05, 13.63, 30.58], [0.77, 13.64, 30.69], [10.33, 11.7, 30.63], [6.03, 10.39, 30.32], [9.85, 5.2, 30.38], [4.65, 1.38, 30.21], [8.74, 12.26, 29.31], [2.22, 13.41, 29.16], [7.09, 3.22, 29.07], [9.8, 0.17, 29.35], [8.32, 1.51, 28.99], [8.44, 8.53, 28.93], [9.9, 3.06, 28.71], [7.12, 13.56, 28.62], [7.68, 10.48, 28.65], [8.51, 4.69, 28.83], [4.73, 8.55, 48.79], [4.73, 11.83, 48.73], [0.85, 6.4, 48.47], [5.36, 5.07, 48.63], [0.82, 10.17, 48.38], [0.77, 3.2, 48.34], [1.66, 8.3, 48.6], [6.05, 6.99, 48.18], [2.18, 1.61, 48.23], [2.21, 4.84, 48.24], [3.42, 8.62, 47.08], [4.59, 2.94, 46.92], [10.28, 6.82, 46.78], [2.22, 10.44, 46.82], [3.79, 11.92, 46.71], [3.75, 4.92, 46.81], [7.46, 6.34, 46.56], [4.97, 10.09, 46.46], [4.57, 6.89, 46.55], [3.36, 1.26, 46.48], [2.18, 5.03, 45.29], [2.24, 8.23, 45.26], [0.79, 9.91, 45.16], [7.08, 8.59, 44.99], [0.77, 6.7, 44.88], [6.05, 6.66, 44.92], [5.0, 4.75, 44.88], [0.76, 3.45, 44.66], [4.6, 12.1, 44.63], [9.93, 8.37, 44.59], [3.42, 5.16, 43.4], [7.5, 6.41, 43.34], [1.81, 10.22, 43.33], [4.67, 6.99, 43.25], [3.06, 8.41, 43.15], [3.08, 1.46, 43.15], [4.66, 9.83, 43.04], [1.81, 6.6, 42.98], [2.22, 3.46, 42.96], [3.42, 11.66, 42.9], [4.66, 1.54, 41.7], [4.59, 4.75, 41.64], [6.05, 6.43, 41.61], [10.3, 5.11, 41.43], [0.78, 3.19, 41.36], [0.78, 10.15, 41.36], [7.11, 8.23, 41.29], [0.79, 6.91, 41.11], [2.24, 8.6, 41.09], [2.18, 11.8, 41.03], [3.41, 1.68, 39.82], [4.62, 9.88, 39.77], [5.03, 6.74, 39.75], [2.17, 3.51, 39.68], [3.77, 4.93, 39.58], [3.76, 11.88, 39.57], [2.17, 6.35, 39.47], [5.02, 3.12, 39.4], [9.91, 6.94, 39.39], [3.42, 8.18, 39.33], [7.46, 5.02, 38.12], [2.24, 1.27, 38.07], [6.08, 9.91, 38.04], [1.83, 8.59, 37.86], [6.06, 6.67, 37.79], [0.78, 6.67, 37.79], [10.29, 4.76, 37.72], [6.04, 3.43, 37.54], [4.6, 5.11, 37.51], [4.66, 8.32, 37.46], [3.42, 12.12, 36.25], [2.22, 6.41, 36.19], [1.81, 3.26, 36.17], [9.95, 6.99, 36.1], [3.06, 1.46, 36.0], [3.08, 8.41, 36.0], [4.66, 2.87, 35.89], [7.09, 6.6, 35.83], [2.22, 10.42, 35.81], [3.42, 4.71, 35.75], [4.66, 8.5, 34.55], [4.59, 11.7, 34.49], [0.76, 6.43, 34.46], [5.01, 5.11, 34.28], [0.78, 10.15, 34.21], [0.78, 3.19, 34.21], [1.83, 8.23, 34.14], [6.07, 6.91, 33.96], [2.24, 1.64, 33.93], [2.18, 4.85, 33.88], [3.43, 8.64, 32.69], [4.62, 2.93, 32.59], [10.31, 6.76, 32.59], [2.19, 10.46, 32.53], [3.79, 11.89, 32.46], [3.76, 4.94, 32.46], [7.45, 6.37, 32.25], [5.04, 10.07, 32.23], [4.64, 6.94, 32.21], [3.42, 1.22, 32.22], [2.14, 4.97, 31.0], [2.25, 8.18, 30.94], [0.83, 9.91, 30.89], [7.13, 8.6, 30.67], [0.8, 6.66, 30.63], [6.06, 6.71, 30.56], [5.04, 4.77, 30.57], [0.68, 3.41, 30.35], [4.6, 12.09, 30.39], [10.0, 8.33, 30.25], [3.42, 5.15, 29.24], [7.5, 6.55, 28.82], [1.83, 10.14, 29.01], [4.61, 6.92, 28.91], [3.06, 8.4, 28.88], [2.95, 1.43, 29.01], [4.65, 9.91, 28.74], [1.84, 6.52, 28.62], [2.31, 3.39, 28.67], [3.26, 11.61, 28.84]], "relaxed_positions_A": [[1.32, 13.37, 7.21], [3.97, 5.21, 8.19], [1.32, 7.22, 7.57], [3.96, 10.06, 9.0], [1.33, 3.17, 9.1], [3.96, 13.47, 9.3], [1.32, 9.07, 11.0], [3.96, 6.17, 11.33], [1.32, 12.62, 11.68], [3.97, 1.88, 12.04], [1.32, 3.99, 12.74], [3.96, 9.92, 13.14], [1.32, 7.14, 14.14], [3.96, 13.07, 14.55], [1.32, 1.34, 15.1], [3.96, 4.46, 15.73], [1.32, 11.11, 16.1], [3.96, 8.08, 16.18], [1.32, 3.29, 17.94], [3.96, 0.27, 18.03], [1.32, 6.92, 18.39], [3.96, 10.04, 19.02], [1.32, 12.22, 19.58], [3.96, 4.23, 19.98], [1.32, 1.45, 20.98], [3.96, 7.38, 21.38], [1.3, 9.41, 22.01], [4.03, 12.71, 22.2], [1.3, 5.38, 23.13], [4.07, 2.42, 23.09], [1.58, 11.84, 24.28], [3.1, 8.71, 25.73], [1.26, 1.6, 25.09], [4.5, 3.94, 26.41], [1.13, 4.75, 26.75], [3.89, 13.16, 26.51], [6.6, 13.37, 7.21], [9.25, 5.21, 8.19], [6.61, 7.22, 7.57], [9.25, 10.06, 9.0], [6.61, 3.17, 9.1], [9.24, 13.47, 9.3], [6.6, 9.07, 11.0], [9.25, 6.17, 11.33], [6.6, 12.62, 11.68], [9.25, 1.88, 12.04], [6.61, 3.99, 12.74], [9.25, 9.92, 13.14], [6.61, 7.14, 14.14], [9.25, 13.07, 14.55], [6.61, 1.34, 15.1], [9.25, 4.46, 15.73], [6.61, 11.11, 16.1], [9.25, 8.08, 16.18], [6.61, 3.29, 17.94], [9.25, 0.27, 18.03], [6.61, 6.92, 18.39], [9.25, 10.04, 19.02], [6.61, 12.22, 19.58], [9.25, 4.23, 19.98], [6.61, 1.45, 20.98], [9.25, 7.38, 21.38], [6.62, 9.46, 22.46], [9.41, 12.64, 22.33], [6.37, 5.41, 22.94], [9.24, 2.36, 22.97], [6.88, 11.69, 26.49], [9.11, 8.46, 26.14], [6.89, 0.98, 24.98], [8.47, 4.53, 25.9], [5.96, 6.93, 26.66], [10.18, 12.26, 26.77], [10.02, 1.59, 48.78], [10.02, 4.88, 48.73], [6.14, 13.35, 48.46], [0.08, 12.03, 48.63], [6.11, 3.21, 48.37], [6.06, 10.16, 48.33], [6.95, 1.34, 48.6], [0.77, 0.03, 48.18], [7.47, 8.57, 48.22], [7.5, 11.79, 48.24], [8.71, 1.66, 47.08], [9.88, 9.9, 46.92], [5.0, 13.77, 46.77], [7.51, 3.49, 46.82], [9.08, 4.96, 46.71], [9.04, 11.88, 46.81], [2.18, 13.29, 46.56], [10.26, 3.13, 46.45], [9.86, 13.85, 46.54], [8.64, 8.22, 46.47], [7.47, 11.98, 45.29], [7.52, 1.27, 45.25], [6.08, 2.95, 45.16], [1.8, 1.63, 44.99], [6.06, 13.65, 44.87], [0.76, 13.61, 44.92], [10.29, 11.7, 44.88], [6.05, 10.41, 44.65], [9.89, 5.14, 44.62], [4.65, 1.42, 44.59], [8.71, 12.12, 43.39], [2.22, 13.36, 43.34], [7.1, 3.26, 43.32], [9.96, 0.03, 43.25], [8.35, 1.45, 43.15], [8.37, 8.41, 43.15], [9.95, 2.87, 43.04], [7.1, 13.55, 42.97], [7.51, 10.42, 42.96], [8.71, 4.7, 42.9], [9.95, 8.49, 41.69], [9.88, 11.7, 41.64], [0.77, 13.39, 41.61], [5.01, 12.06, 41.43], [6.06, 10.15, 41.36], [6.06, 3.19, 41.36], [1.83, 1.28, 41.29], [6.08, 13.86, 41.11], [7.53, 1.64, 41.08], [7.47, 4.84, 41.03], [8.7, 8.63, 39.82], [9.91, 2.92, 39.76], [10.31, 13.69, 39.74], [7.46, 10.47, 39.68], [9.06, 11.88, 39.57], [9.04, 4.93, 39.57], [7.46, 13.3, 39.47], [10.31, 10.08, 39.4], [4.62, 13.89, 39.38], [8.7, 1.22, 39.32], [2.18, 11.97, 38.11], [7.53, 8.23, 38.06], [0.8, 2.95, 38.03], [7.12, 1.63, 37.85], [0.78, 13.62, 37.78], [6.06, 13.63, 37.78], [5.01, 11.71, 37.71], [0.76, 10.39, 37.53], [9.88, 12.07, 37.51], [9.95, 1.36, 37.45], [8.71, 5.16, 36.24], [7.5, 13.36, 36.19], [7.1, 10.22, 36.17], [4.67, 0.03, 36.1], [8.35, 8.41, 35.99], [8.37, 1.46, 36.0], [9.95, 9.83, 35.89], [1.81, 13.55, 35.82], [7.51, 3.46, 35.8], [8.71, 11.66, 35.75], [9.95, 1.54, 34.54], [9.88, 4.74, 34.49], [6.05, 13.39, 34.46], [10.3, 12.06, 34.28], [6.06, 3.19, 34.21], [6.06, 10.15, 34.21], [7.12, 1.28, 34.14], [0.79, 13.86, 33.96], [7.53, 8.59, 33.93], [7.47, 11.8, 33.88], [8.7, 1.67, 32.68], [9.92, 9.85, 32.61], [5.03, 13.71, 32.59], [7.45, 3.54, 32.55], [9.05, 4.94, 32.45], [9.05, 11.87, 32.46], [2.19, 13.29, 32.35], [10.28, 3.14, 32.24], [9.9, 13.88, 32.31], [8.71, 8.18, 32.19], [7.43, 11.96, 31.02], [7.44, 1.26, 31.01], [6.06, 2.95, 30.91], [1.8, 1.68, 30.82], [6.05, 13.63, 30.57], [0.77, 13.64, 30.68], [10.33, 11.69, 30.64], [6.03, 10.39, 30.31], [9.84, 5.19, 30.38], [4.65, 1.39, 30.22], [8.73, 12.26, 29.3], [2.24, 13.4, 29.17], [7.1, 3.23, 29.08], [9.8, 0.18, 29.37], [8.32, 1.5, 28.97], [8.42, 8.53, 28.92], [9.9, 3.06, 28.7], [7.12, 13.57, 28.62], [7.65, 10.48, 28.65], [8.52, 4.69, 28.81], [4.74, 8.55, 48.78], [4.73, 11.83, 48.73], [0.86, 6.4, 48.46], [5.37, 5.07, 48.63], [0.82, 10.17, 48.37], [0.77, 3.2, 48.33], [1.67, 8.3, 48.6], [6.06, 6.99, 48.18], [2.19, 1.61, 48.22], [2.21, 4.84, 48.24], [3.42, 8.62, 47.08], [4.6, 2.94, 46.92], [10.29, 6.82, 46.77], [2.23, 10.44, 46.82], [3.8, 11.91, 46.71], [3.76, 4.92, 46.81], [7.46, 6.34, 46.56], [4.98, 10.09, 46.45], [4.57, 6.89, 46.54], [3.36, 1.26, 46.47], [2.18, 5.03, 45.29], [2.24, 8.23, 45.25], [0.79, 9.91, 45.16], [7.09, 8.59, 44.99], [0.77, 6.69, 44.87], [6.05, 6.66, 44.92], [5.01, 4.75, 44.88], [0.77, 3.45, 44.65], [4.61, 12.1, 44.62], [9.93, 8.37, 44.59], [3.42, 5.16, 43.39], [7.5, 6.4, 43.34], [1.82, 10.22, 43.32], [4.67, 6.99, 43.25], [3.07, 8.41, 43.15], [3.09, 1.46, 43.15], [4.67, 9.83, 43.04], [1.81, 6.6, 42.97], [2.22, 3.46, 42.96], [3.43, 11.66, 42.9], [4.66, 1.54, 41.69], [4.6, 4.74, 41.64], [6.05, 6.43, 41.61], [10.3, 5.11, 41.43], [0.78, 3.19, 41.36], [0.78, 10.15, 41.36], [7.12, 8.23, 41.29], [0.79, 6.91, 41.11], [2.25, 8.59, 41.08], [2.18, 11.8, 41.03], [3.42, 1.68, 39.82], [4.62, 9.88, 39.76], [5.03, 6.74, 39.74], [2.18, 3.51, 39.68], [3.78, 4.93, 39.57], [3.76, 11.88, 39.57], [2.17, 6.35, 39.47], [5.03, 3.12, 39.4], [9.91, 6.93, 39.38], [3.42, 8.18, 39.32], [7.47, 5.02, 38.11], [2.25, 1.27, 38.06], [6.08, 9.91, 38.03], [1.83, 8.58, 37.85], [6.07, 6.67, 37.78], [0.78, 6.67, 37.78], [10.29, 4.76, 37.71], [6.05, 3.43, 37.53], [4.6, 5.11, 37.51], [4.66, 8.32, 37.45], [3.42, 12.12, 36.24], [2.22, 6.4, 36.19], [1.82, 3.26, 36.17], [9.96, 6.99, 36.1], [3.07, 1.45, 35.99], [3.09, 8.41, 36.0], [4.67, 2.87, 35.89], [7.1, 6.6, 35.82], [2.22, 10.42, 35.8], [3.43, 4.7, 35.75], [4.66, 8.49, 34.54], [4.6, 11.7, 34.49], [0.77, 6.43, 34.46], [5.01, 5.11, 34.28], [0.78, 10.15, 34.21], [0.78, 3.19, 34.21], [1.83, 8.23, 34.14], [6.08, 6.91, 33.96], [2.25, 1.64, 33.93], [2.18, 4.84, 33.88], [3.43, 8.64, 32.67], [4.62, 2.92, 32.6], [10.31, 6.75, 32.59], [2.19, 10.46, 32.53], [3.8, 11.89, 32.44], [3.76, 4.94, 32.44], [7.45, 6.37, 32.26], [5.05, 10.07, 32.23], [4.64, 6.94, 32.21], [3.42, 1.22, 32.21], [2.15, 4.97, 31.0], [2.25, 8.18, 30.94], [0.83, 9.91, 30.88], [7.13, 8.6, 30.68], [0.8, 6.66, 30.62], [6.06, 6.7, 30.56], [5.03, 4.77, 30.58], [0.68, 3.4, 30.34], [4.6, 12.09, 30.39], [9.99, 8.33, 30.25], [3.42, 5.14, 29.23], [7.5, 6.55, 28.83], [1.84, 10.14, 29.03], [4.61, 6.92, 28.92], [3.05, 8.39, 28.87], [2.95, 1.42, 29.01], [4.64, 9.89, 28.75], [1.82, 6.51, 28.63], [2.3, 3.38, 28.68], [3.27, 11.6, 28.82]], "largest_force_eV_per_A": 0.034}, "notes_on_the_results": {"warnings": ["The joined cell has rearranged, moving an atom of Ba in BaI₂ by 1.8 Å, and another search could end elsewhere."]}, "run_times": ["structure search with the learned potential PET-MAD and D3 (312 atoms): 1,254 s on 16 vCPUs (Intel Xeon).", "r²SCAN+rVV10 potentials and edges of a bulk crystal in our DFT code, 2 runs (12 to 40 atoms): 6 to 42 s each on 16 vCPUs (AMD EPYC, Intel Xeon).", "HSE06 band edges of a bulk crystal in our DFT code (12 atoms): 20 s on 16 vCPUs (AMD EPYC).", "HSE06 band edges of a bulk crystal in our DFT code (40 atoms): 15 s on 60 vCPUs (AMD EPYC).", "r²SCAN+rVV10 relaxation of a slab in our DFT code, 3 runs (312 atoms): 854 to 1,784 s each on 60 vCPUs (Intel Xeon).", "r²SCAN+rVV10 single point of a slab in our DFT code, 3 runs (312 atoms): 375 to 460 s each on 60 vCPUs (Intel Xeon).", "r²SCAN+rVV10 relaxation of a slab in our DFT code, 4 runs (72 to 240 atoms): 98 to 498 s each on 16 vCPUs (AMD EPYC, Intel Xeon).", "r²SCAN+rVV10 single point of a slab in our DFT code, 4 runs (72 to 240 atoms): 41 to 341 s each on 16 vCPUs (AMD EPYC, Intel Xeon)."]}